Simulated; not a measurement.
{"series": "Thermal ALD on Rh(211) from Rh(CH2CHCH2)3", "what_changes": "the co-reactant", "about": "These values are gathered from the members' own records, and the series may have further members that aren't given here. A pair of members is compared in the methods that have both. The methods disagree on it if two put it in opposite orders, each by more than any stated margin, and it's otherwise too close to tell if one is within that margin. Signs are counted likewise. A percentage is null where the mean size is within the margin. Agreement between methods doesn't show that they're right.", "quantities": [{"quantity": "the lowest temperature at which the film grows, limited or not, in K", "methods_and_checks": ["Our own mean-field simulations of thermal ALD on one face of the film, every 25 °C from 50 to 650 °C, with rate constants from plane-wave DFT: rev-vdW-DF2's structures and vibrations, and each functional's single points. Doses are 10 Pa of the precursor for 2 s and 100 Pa of each co-reactant for 10 s. optB88-vdW is close kin to rev-vdW-DF2, and RPBE has no dispersion, which can give a molecule a false barrier to landing. The model has only the film's own surface and buries free carbon only where a quantity says so, so it can miss the decomposition that ends a real window. It assumes that by-products never return, so that an uphill cycle can run, that a dose of Si or B limits itself, and that just one layer of a compound film can react in a cycle, and mixes freely. It also assumes that H and a co-reactant's own species don't crowd the precursor's, though in DFT's layers they do. Many windows rest on that, so a note gives rev-vdW-DF2's value with shared crowding where it differs. Each cycle has its own list of steps, whose choice can change a carbon-bearing precursor's growth hundreds of times, and decide whether there is any. A full layer can jam, since a step's products need their whole size in it, which can give a false lack of growth. Growth can be very sensitive to those sizes: making one residue 7% smaller cut one cycle's a hundredfold, and giving fragments that differ only in H their own sizes, in place of one, moved some onsets by over 200 K, in several functionals alike. Growth counts as the film's where it's near its composition, the precursor doesn't go on depositing with its residues, and no one foreign solid stays favoured, with over one atom a nm² of its foreign elements on the face, through all the doses (in unlimited growth, the precursor's) of the last cycle, or of most of the last ones where they swing. One usually is after some dose, so a real film may be impure. Growth doesn't count as self-limited where a longer dose of the precursor, or of a co-reactant with Al or Zn, was found to raise the deposit steeply, to several layers. All four functionals put every checked deposition from a halide, a carbonyl or RuO4 too far uphill, by about half of its enthalpy's mean size, so a lack of growth, or etching, may be false even where they agree. This model missed our pass mark against published processes (70% of each outcome right, and temperatures within 50 K, better than guessing their median and 75% in order). So did an earlier version, whose cases guided its changes. It ran at its own doses, on flat faces, and is fitted to no case, but wasn't built blind to any. Growth counted, self-limited or not, at any temperature that the paper tried, unless one foreign solid stayed favoured. The figures are rev-vdW-DF2's. Its new cases are too few for a pass. Of 6 processes that grew the metal, it grew it in 3, but all of those are just old cases with one more dose. In 6 that grew an oxide or a nitride, it grew no metal, but nothing else either. For 7 precursors, its temperatures of decomposition were a mean 219 K from the published ones (42% of the absolute temperature; +162 K with its sign), or 120 K (23%; +40 K) if their carbon can become graphite, against 85 K for guessing their median. Many of the published ones are only upper bounds, and one is disputed. On the old cases, which are no test of the changes, it grew the metal in 19 of the 24 that did (RPBE in 4, and rev-vdW-DF2 in 2 if every adsorbate crowds every other), and wrongly in 3 of the 11 that didn't. It was off by 78 K (16%; +58 K) in 18 lowest reported temperatures of growth, against 47 K for guessing, and by 267 K (50%; +255 K) in 8 of decomposition, or 126 K (24%; +37 K) with graphite, against 86 K. Temperatures outside 50 to 650 °C count as those ends, and without graphite 9 of the 15 precursors didn't decompose below 650 °C. Most of the processes that grew the metal burn the ligands of Ru, Rh or Ir, and none confirms the model's growth from a chloride, or of a silicide or an aluminide. The model also missed our pass mark on published processes for Co, Cu, Ni, Pt, W and four nitrides, with no silicide or aluminide among them. They were listed beforehand, but the model was then changed after runs on closely related cycles, and a few weren't calculated. In rev-vdW-DF2 it grew the metal in 13 of 15 that did (7 if every adsorbate crowds every other, and 4 in RPBE), though two of those were only a Cu precursor's own decomposition. The count stayed at 13 until more of nitrogen's steps were added, which made it 14, but that came after these results had been seen, so the gain is no test. It grew the metal in just 2 of 12 more that had been set aside as poorer tests. It grew a conducting nitride in 2 of 10 that did, and only from 450 °C. Of 28 that gave an oxide, another nitride or nothing, it wrongly grew the conductor in 11 (4 with that crowding), and nothing in 14. With O₂ or O₃ as the only co-reactant, all 12 processes of Co, Cu, Ni and W really gave oxides, but it gave the metal in 7. It was off by a mean 122 K (23% of the absolute temperature; +89 K with its sign) in 11 lowest reported temperatures of growth, most of all on the nitrides, against 79 K for guessing their median. In 11 temperatures of decomposition, many only bounds and none on Cu or Ni, it was off by 264 K (51%; +264 K), or 135 K (26%; +84 K) with graphite, against 66 K. Those figures count as 650 °C the 2 that didn't grow below that, and the 7 that didn't decompose (1 with graphite)."], "members": [{"member": "CH3OH", "note": "None up to 923 K in rev-vdW-DF2, r²SCAN+rVV10, optB88-vdW and RPBE. The cycles already deposit from 923 K in rev-vdW-DF2 (solid C) and 773 K in optB88-vdW (solid C), and only the favouring of that solid keeps this from counting. How much of it would form wasn't calculated. In the model all sites are alike, and each fragment and top has the best place that was found, so on this face every site can act as the step's edge, and the terraces have no paths of their own. As the precursor lands, a ligand already lets go of much of its hold on the metal, so its binding includes that, and its first barriers aren't those of the whole molecule. Whether a search finds such a form is partly chance, and can make similar precursors' binding differ by over 2 eV. The precursor's carbon has no sink in the model's main runs, so any that stays shuts the face, and limits the growth by assumption. A lack of deposition by the precursor alone, or a window's upper end, is therefore no sign that it's stable. In the other limit, if its carbon can also become graphite with no barrier, which may be too easy, the precursor alone first goes on depositing at 225 °C in rev-vdW-DF2. Only bare C atoms and chains become graphite, so any other fragments can jam the face, and delay that by over 100 K."}, {"member": "H2", "note": "Perhaps lower in rev-vdW-DF2, r²SCAN+rVV10 and optB88-vdW. At 250 °C rev-vdW-DF2 favours solid C after Rh(CH2CHCH2)3, by 1.02 eV an atom. The model keeps such atoms on top, for another dose to remove, so a real film may be less pure, or that solid. In the model all sites are alike, and each fragment and top has the best place that was found, so on this face every site can act as the step's edge, and the terraces have no paths of their own. As the precursor lands, a ligand already lets go of much of its hold on the metal, so its binding includes that, and its first barriers aren't those of the whole molecule. Whether a search finds such a form is partly chance, and can make similar precursors' binding differ by over 2 eV. The precursor's carbon has no sink in the model's main runs, so any that stays shuts the face, and limits the growth by assumption. A lack of deposition by the precursor alone, or a window's upper end, is therefore no sign that it's stable. In the other limit, if its carbon can also become graphite with no barrier, which may be too easy, the precursor alone first goes on depositing at 225 °C in rev-vdW-DF2. Only bare C atoms and chains become graphite, so any other fragments can jam the face, and delay that by over 100 K.", "rev-vdW-DF2": 323.0, "r²SCAN+rVV10": 323.0, "optB88-vdW": 323.0}, {"member": "H2O", "note": "With shared crowding, none. At 325 °C rev-vdW-DF2 favours solid C after Rh(CH2CHCH2)3, by 1.10 eV an atom. The model keeps such atoms on top, for another dose to remove, so a real film may be less pure, or that solid. In the model all sites are alike, and each fragment and top has the best place that was found, so on this face every site can act as the step's edge, and the terraces have no paths of their own. As the precursor lands, a ligand already lets go of much of its hold on the metal, so its binding includes that, and its first barriers aren't those of the whole molecule. Whether a search finds such a form is partly chance, and can make similar precursors' binding differ by over 2 eV. The precursor's carbon has no sink in the model's main runs, so any that stays shuts the face, and limits the growth by assumption. A lack of deposition by the precursor alone, or a window's upper end, is therefore no sign that it's stable. In the other limit, if its carbon can also become graphite with no barrier, which may be too easy, the precursor alone first goes on depositing at 225 °C in rev-vdW-DF2. Only bare C atoms and chains become graphite, so any other fragments can jam the face, and delay that by over 100 K. At 250 °C in RPBE the cycles don't settle, but swing, and their mean is given. Such swings need the model's uniform layer, and may not be real.", "rev-vdW-DF2": 498.0, "r²SCAN+rVV10": 498.0, "optB88-vdW": 523.0, "RPBE": 523.0}, {"member": "HCOOH", "note": "With shared crowding, none. How much of it would form wasn't calculated. At 375 °C rev-vdW-DF2 favours solid C after Rh(CH2CHCH2)3, by 1.08 eV an atom. The model keeps such atoms on top, for another dose to remove, so a real film may be less pure, or that solid. In the model all sites are alike, and each fragment and top has the best place that was found, so on this face every site can act as the step's edge, and the terraces have no paths of their own. As the precursor lands, a ligand already lets go of much of its hold on the metal, so its binding includes that, and its first barriers aren't those of the whole molecule. Whether a search finds such a form is partly chance, and can make similar precursors' binding differ by over 2 eV. The precursor's carbon has no sink in the model's main runs, so any that stays shuts the face, and limits the growth by assumption. A lack of deposition by the precursor alone, or a window's upper end, is therefore no sign that it's stable. In the other limit, if its carbon can also become graphite with no barrier, which may be too easy, the precursor alone first goes on depositing at 225 °C in rev-vdW-DF2. Only bare C atoms and chains become graphite, so any other fragments can jam the face, and delay that by over 100 K.", "rev-vdW-DF2": 623.0, "r²SCAN+rVV10": 623.0, "optB88-vdW": 598.0}, {"member": "N2H4", "note": "The cycles already deposit from 423 K in rev-vdW-DF2 (solid C), 423 K in r²SCAN+rVV10 (solid C) and 423 K in optB88-vdW (solid C), and only the favouring of that solid keeps this from counting. How much of it would form wasn't calculated. At 375 °C rev-vdW-DF2 favours solid C after Rh(CH2CHCH2)3, by 1.08 eV an atom. The model keeps such atoms on top, for another dose to remove, so a real film may be less pure, or that solid. In the model all sites are alike, and each fragment and top has the best place that was found, so on this face every site can act as the step's edge, and the terraces have no paths of their own. As the precursor lands, a ligand already lets go of much of its hold on the metal, so its binding includes that, and its first barriers aren't those of the whole molecule. Whether a search finds such a form is partly chance, and can make similar precursors' binding differ by over 2 eV. The precursor's carbon has no sink in the model's main runs, so any that stays shuts the face, and limits the growth by assumption. A lack of deposition by the precursor alone, or a window's upper end, is therefore no sign that it's stable. In the other limit, if its carbon can also become graphite with no barrier, which may be too easy, the precursor alone first goes on depositing at 225 °C in rev-vdW-DF2. Only bare C atoms and chains become graphite, so any other fragments can jam the face, and delay that by over 100 K.", "rev-vdW-DF2": 598.0, "r²SCAN+rVV10": 573.0, "optB88-vdW": 523.0, "RPBE": 548.0}, {"member": "NH3", "note": "With shared crowding, none. The cycles already deposit from 523 K in rev-vdW-DF2 (solid C), 573 K in r²SCAN+rVV10 (solid C), 523 K in optB88-vdW (solid C) and 573 K in RPBE (solid C), and only the favouring of that solid keeps this from counting. How much of it would form wasn't calculated. At 375 °C rev-vdW-DF2 favours solid C after Rh(CH2CHCH2)3, by 1.08 eV an atom. The model keeps such atoms on top, for another dose to remove, so a real film may be less pure, or that solid. In the model all sites are alike, and each fragment and top has the best place that was found, so on this face every site can act as the step's edge, and the terraces have no paths of their own. As the precursor lands, a ligand already lets go of much of its hold on the metal, so its binding includes that, and its first barriers aren't those of the whole molecule. Whether a search finds such a form is partly chance, and can make similar precursors' binding differ by over 2 eV. The precursor's carbon has no sink in the model's main runs, so any that stays shuts the face, and limits the growth by assumption. A lack of deposition by the precursor alone, or a window's upper end, is therefore no sign that it's stable. In the other limit, if its carbon can also become graphite with no barrier, which may be too easy, the precursor alone first goes on depositing at 225 °C in rev-vdW-DF2. Only bare C atoms and chains become graphite, so any other fragments can jam the face, and delay that by over 100 K.", "rev-vdW-DF2": 623.0, "optB88-vdW": 623.0, "RPBE": 598.0}, {"member": "O2", "note": "The cycles already deposit from 498 K in rev-vdW-DF2 (solid RhO2), 498 K in r²SCAN+rVV10 (solid Rh2O3) and 523 K in optB88-vdW (solid RhO2), and only the favouring of that solid keeps this from counting. How much of it would form wasn't calculated. At 350 °C rev-vdW-DF2 favours solid C after Rh(CH2CHCH2)3, by 1.08 eV an atom; and RhO2 after O2, by 0.39 eV an atom. The model keeps such atoms on top, for another dose to remove, so a real film may be less pure, or that solid. In the model all sites are alike, and each fragment and top has the best place that was found, so on this face every site can act as the step's edge, and the terraces have no paths of their own. As the precursor lands, a ligand already lets go of much of its hold on the metal, so its binding includes that, and its first barriers aren't those of the whole molecule. Whether a search finds such a form is partly chance, and can make similar precursors' binding differ by over 2 eV. The precursor's carbon has no sink in the model's main runs, so any that stays shuts the face, and limits the growth by assumption. A lack of deposition by the precursor alone, or a window's upper end, is therefore no sign that it's stable. In the other limit, if its carbon can also become graphite with no barrier, which may be too easy, the precursor alone first goes on depositing at 225 °C in rev-vdW-DF2. Only bare C atoms and chains become graphite, so any other fragments can jam the face, and delay that by over 100 K. RhO2 leaves as fast as its vapour pressure in the model allows at 350 to 425 °C in RPBE. That rate is an upper bound, and the pressure can be several powers of ten off, so any etching, onset or end of growth there is unsure. In rev-vdW-DF2 at 50 to 75 and 325 to 650 °C the cycles leave over 1.5 units of adsorbed oxide on each nm². It's crowded by its footprint, a rough rule on which the growth can depend strongly. Near or below the simulated amounts of O*, DFT's layers rebuild the face or react, so their saturation is unsure, and a real face may go on reacting.", "rev-vdW-DF2": 548.0, "r²SCAN+rVV10": 523.0, "optB88-vdW": 573.0}, {"member": "O2 and then H2", "note": "Perhaps lower in rev-vdW-DF2, r²SCAN+rVV10 and optB88-vdW. The cycles already deposit from 423 K in RPBE (solid C), and only the favouring of that solid keeps this from counting. How much of it would form wasn't calculated. At 225 °C rev-vdW-DF2 favours solid C after Rh(CH2CHCH2)3, by 0.97 eV an atom; and RhO2 after O2, by 0.50 eV an atom. The model keeps such atoms on top, for another dose to remove, so a real film may be less pure, or that solid. In the model all sites are alike, and each fragment and top has the best place that was found, so on this face every site can act as the step's edge, and the terraces have no paths of their own. As the precursor lands, a ligand already lets go of much of its hold on the metal, so its binding includes that, and its first barriers aren't those of the whole molecule. Whether a search finds such a form is partly chance, and can make similar precursors' binding differ by over 2 eV. The precursor's carbon has no sink in the model's main runs, so any that stays shuts the face, and limits the growth by assumption. A lack of deposition by the precursor alone, or a window's upper end, is therefore no sign that it's stable. In the other limit, if its carbon can also become graphite with no barrier, which may be too easy, the precursor alone first goes on depositing at 225 °C in rev-vdW-DF2. Only bare C atoms and chains become graphite, so any other fragments can jam the face, and delay that by over 100 K. RhO2 leaves as fast as its vapour pressure in the model allows at 350 to 425 °C in RPBE. That rate is an upper bound, and the pressure can be several powers of ten off, so any etching, onset or end of growth there is unsure. At 175 to 200 °C in rev-vdW-DF2; 200 °C in r²SCAN+rVV10; 200 to 225 °C in optB88-vdW; 50 °C in RPBE the cycles don't settle, but swing, and their mean is given. Such swings need the model's uniform layer, and may not be real. Up to 400 °C the film is etched as RhO2 in only some functionals (400 °C in RPBE), so that may be their error. At 400 °C that gas's vapour pressure is about 1e-16 Pa in rev-vdW-DF2, 1e-21 Pa in r²SCAN+rVV10, 1e-17 Pa in optB88-vdW and 1e-4 Pa in RPBE. Near or below the simulated amounts of O*, DFT's layers rebuild the face or react, so their saturation is unsure, and a real face may go on reacting.", "rev-vdW-DF2": 323.0, "r²SCAN+rVV10": 323.0, "optB88-vdW": 323.0}, {"member": "O3", "note": "At 325 °C rev-vdW-DF2 favours solid C after Rh(CH2CHCH2)3, by 1.10 eV an atom; and RhO2 after O3, by 0.96 eV an atom. The model keeps such atoms on top, for another dose to remove, so a real film may be less pure, or that solid. In the model all sites are alike, and each fragment and top has the best place that was found, so on this face every site can act as the step's edge, and the terraces have no paths of their own. As the precursor lands, a ligand already lets go of much of its hold on the metal, so its binding includes that, and its first barriers aren't those of the whole molecule. Whether a search finds such a form is partly chance, and can make similar precursors' binding differ by over 2 eV. The precursor's carbon has no sink in the model's main runs, so any that stays shuts the face, and limits the growth by assumption. A lack of deposition by the precursor alone, or a window's upper end, is therefore no sign that it's stable. In the other limit, if its carbon can also become graphite with no barrier, which may be too easy, the precursor alone first goes on depositing at 225 °C in rev-vdW-DF2. Only bare C atoms and chains become graphite, so any other fragments can jam the face, and delay that by over 100 K. RhO2 leaves as fast as its vapour pressure in the model allows at 375 to 650 °C in RPBE. That rate is an upper bound, and the pressure can be several powers of ten off, so any etching, onset or end of growth there is unsure. At 200 °C in rev-vdW-DF2; 175 °C in RPBE the cycles don't settle, but swing, and their mean is given. Such swings need the model's uniform layer, and may not be real. Up to 400 °C the film is etched as RhO2 in only some functionals (400 °C in RPBE), so that may be their error. At 400 °C that gas's vapour pressure is about 1e-16 Pa in rev-vdW-DF2, 1e-21 Pa in r²SCAN+rVV10, 1e-17 Pa in optB88-vdW and 1e-4 Pa in RPBE. In rev-vdW-DF2 at 50 to 125, 200 to 250 and 325 to 650 °C the cycles leave over 1.5 units of adsorbed oxide on each nm². It's crowded by its footprint, a rough rule on which the growth can depend strongly. Near or below the simulated amounts of O*, DFT's layers rebuild the face or react, so their saturation is unsure, and a real face may go on reacting.", "rev-vdW-DF2": 498.0, "r²SCAN+rVV10": 498.0, "optB88-vdW": 523.0}, {"member": "O3 and then H2", "note": "Perhaps lower in rev-vdW-DF2, r²SCAN+rVV10 and optB88-vdW. With shared crowding, 523 K. At 225 °C rev-vdW-DF2 favours solid C after Rh(CH2CHCH2)3, by 0.99 eV an atom; and RhO2 after O3, by 1.13 eV an atom. The model keeps such atoms on top, for another dose to remove, so a real film may be less pure, or that solid. In the model all sites are alike, and each fragment and top has the best place that was found, so on this face every site can act as the step's edge, and the terraces have no paths of their own. As the precursor lands, a ligand already lets go of much of its hold on the metal, so its binding includes that, and its first barriers aren't those of the whole molecule. Whether a search finds such a form is partly chance, and can make similar precursors' binding differ by over 2 eV. The precursor's carbon has no sink in the model's main runs, so any that stays shuts the face, and limits the growth by assumption. A lack of deposition by the precursor alone, or a window's upper end, is therefore no sign that it's stable. In the other limit, if its carbon can also become graphite with no barrier, which may be too easy, the precursor alone first goes on depositing at 225 °C in rev-vdW-DF2. Only bare C atoms and chains become graphite, so any other fragments can jam the face, and delay that by over 100 K. RhO2 leaves as fast as its vapour pressure in the model allows at 375 to 650 °C in RPBE. That rate is an upper bound, and the pressure can be several powers of ten off, so any etching, onset or end of growth there is unsure. At 175 to 200 °C in rev-vdW-DF2; 200 °C in r²SCAN+rVV10; 200 to 225 °C in optB88-vdW; 150 to 175 °C in RPBE the cycles don't settle, but swing, and their mean is given. Such swings need the model's uniform layer, and may not be real. Up to 400 °C the film is etched as RhO2 in only some functionals (400 °C in RPBE), so that may be their error. At 400 °C that gas's vapour pressure is about 1e-16 Pa in rev-vdW-DF2, 1e-21 Pa in r²SCAN+rVV10, 1e-17 Pa in optB88-vdW and 1e-4 Pa in RPBE.", "rev-vdW-DF2": 323.0, "r²SCAN+rVV10": 323.0, "optB88-vdW": 323.0, "RPBE": 423.0}]}, {"quantity": "the width of the film's window of self-limited growth up to 400 °C, in K (25 for each temperature in it)", "methods_and_checks": ["Our own mean-field simulations of thermal ALD on one face of the film, every 25 °C from 50 to 650 °C, with rate constants from plane-wave DFT: rev-vdW-DF2's structures and vibrations, and each functional's single points. Doses are 10 Pa of the precursor for 2 s and 100 Pa of each co-reactant for 10 s. optB88-vdW is close kin to rev-vdW-DF2, and RPBE has no dispersion, which can give a molecule a false barrier to landing. The model has only the film's own surface and buries free carbon only where a quantity says so, so it can miss the decomposition that ends a real window. It assumes that by-products never return, so that an uphill cycle can run, that a dose of Si or B limits itself, and that just one layer of a compound film can react in a cycle, and mixes freely. It also assumes that H and a co-reactant's own species don't crowd the precursor's, though in DFT's layers they do. Many windows rest on that, so a note gives rev-vdW-DF2's value with shared crowding where it differs. Each cycle has its own list of steps, whose choice can change a carbon-bearing precursor's growth hundreds of times, and decide whether there is any. A full layer can jam, since a step's products need their whole size in it, which can give a false lack of growth. Growth can be very sensitive to those sizes: making one residue 7% smaller cut one cycle's a hundredfold, and giving fragments that differ only in H their own sizes, in place of one, moved some onsets by over 200 K, in several functionals alike. Growth counts as the film's where it's near its composition, the precursor doesn't go on depositing with its residues, and no one foreign solid stays favoured, with over one atom a nm² of its foreign elements on the face, through all the doses (in unlimited growth, the precursor's) of the last cycle, or of most of the last ones where they swing. One usually is after some dose, so a real film may be impure. Growth doesn't count as self-limited where a longer dose of the precursor, or of a co-reactant with Al or Zn, was found to raise the deposit steeply, to several layers. All four functionals put every checked deposition from a halide, a carbonyl or RuO4 too far uphill, by about half of its enthalpy's mean size, so a lack of growth, or etching, may be false even where they agree. This model missed our pass mark against published processes (70% of each outcome right, and temperatures within 50 K, better than guessing their median and 75% in order). So did an earlier version, whose cases guided its changes. It ran at its own doses, on flat faces, and is fitted to no case, but wasn't built blind to any. Growth counted, self-limited or not, at any temperature that the paper tried, unless one foreign solid stayed favoured. The figures are rev-vdW-DF2's. Its new cases are too few for a pass. Of 6 processes that grew the metal, it grew it in 3, but all of those are just old cases with one more dose. In 6 that grew an oxide or a nitride, it grew no metal, but nothing else either. For 7 precursors, its temperatures of decomposition were a mean 219 K from the published ones (42% of the absolute temperature; +162 K with its sign), or 120 K (23%; +40 K) if their carbon can become graphite, against 85 K for guessing their median. Many of the published ones are only upper bounds, and one is disputed. On the old cases, which are no test of the changes, it grew the metal in 19 of the 24 that did (RPBE in 4, and rev-vdW-DF2 in 2 if every adsorbate crowds every other), and wrongly in 3 of the 11 that didn't. It was off by 78 K (16%; +58 K) in 18 lowest reported temperatures of growth, against 47 K for guessing, and by 267 K (50%; +255 K) in 8 of decomposition, or 126 K (24%; +37 K) with graphite, against 86 K. Temperatures outside 50 to 650 °C count as those ends, and without graphite 9 of the 15 precursors didn't decompose below 650 °C. Most of the processes that grew the metal burn the ligands of Ru, Rh or Ir, and none confirms the model's growth from a chloride, or of a silicide or an aluminide. The model also missed our pass mark on published processes for Co, Cu, Ni, Pt, W and four nitrides, with no silicide or aluminide among them. They were listed beforehand, but the model was then changed after runs on closely related cycles, and a few weren't calculated. In rev-vdW-DF2 it grew the metal in 13 of 15 that did (7 if every adsorbate crowds every other, and 4 in RPBE), though two of those were only a Cu precursor's own decomposition. The count stayed at 13 until more of nitrogen's steps were added, which made it 14, but that came after these results had been seen, so the gain is no test. It grew the metal in just 2 of 12 more that had been set aside as poorer tests. It grew a conducting nitride in 2 of 10 that did, and only from 450 °C. Of 28 that gave an oxide, another nitride or nothing, it wrongly grew the conductor in 11 (4 with that crowding), and nothing in 14. With O₂ or O₃ as the only co-reactant, all 12 processes of Co, Cu, Ni and W really gave oxides, but it gave the metal in 7. It was off by a mean 122 K (23% of the absolute temperature; +89 K with its sign) in 11 lowest reported temperatures of growth, most of all on the nitrides, against 79 K for guessing their median. In 11 temperatures of decomposition, many only bounds and none on Cu or Ni, it was off by 264 K (51%; +264 K), or 135 K (26%; +84 K) with graphite, against 66 K. Those figures count as 650 °C the 2 that didn't grow below that, and the 7 that didn't decompose (1 with graphite)."], "members": [{"member": "CH3OH", "note": "In the model all sites are alike, and each fragment and top has the best place that was found, so on this face every site can act as the step's edge, and the terraces have no paths of their own. As the precursor lands, a ligand already lets go of much of its hold on the metal, so its binding includes that, and its first barriers aren't those of the whole molecule. Whether a search finds such a form is partly chance, and can make similar precursors' binding differ by over 2 eV. The precursor's carbon has no sink in the model's main runs, so any that stays shuts the face, and limits the growth by assumption. A lack of deposition by the precursor alone, or a window's upper end, is therefore no sign that it's stable. In the other limit, if its carbon can also become graphite with no barrier, which may be too easy, the precursor alone first goes on depositing at 225 °C in rev-vdW-DF2. Only bare C atoms and chains become graphite, so any other fragments can jam the face, and delay that by over 100 K.", "rev-vdW-DF2": 0.0, "r²SCAN+rVV10": 0.0, "optB88-vdW": 0.0, "RPBE": 0.0}, {"member": "H2", "note": "With shared crowding, 275 K. The precursor's own deposition leaves 150 K of rev-vdW-DF2's window if its carbon can also become graphite with no barrier. At 250 °C rev-vdW-DF2 favours solid C after Rh(CH2CHCH2)3, by 1.02 eV an atom. The model keeps such atoms on top, for another dose to remove, so a real film may be less pure, or that solid. In the model all sites are alike, and each fragment and top has the best place that was found, so on this face every site can act as the step's edge, and the terraces have no paths of their own. As the precursor lands, a ligand already lets go of much of its hold on the metal, so its binding includes that, and its first barriers aren't those of the whole molecule. Whether a search finds such a form is partly chance, and can make similar precursors' binding differ by over 2 eV. The precursor's carbon has no sink in the model's main runs, so any that stays shuts the face, and limits the growth by assumption. A lack of deposition by the precursor alone, or a window's upper end, is therefore no sign that it's stable. In the other limit, if its carbon can also become graphite with no barrier, which may be too easy, the precursor alone first goes on depositing at 225 °C in rev-vdW-DF2. Only bare C atoms and chains become graphite, so any other fragments can jam the face, and delay that by over 100 K.", "rev-vdW-DF2": 350.0, "r²SCAN+rVV10": 375.0, "optB88-vdW": 325.0, "RPBE": 250.0}, {"member": "H2O", "note": "With shared crowding, 0 K. The precursor's own deposition leaves 25 K of rev-vdW-DF2's window if its carbon can also become graphite with no barrier. At 325 °C rev-vdW-DF2 favours solid C after Rh(CH2CHCH2)3, by 1.10 eV an atom. The model keeps such atoms on top, for another dose to remove, so a real film may be less pure, or that solid. In the model all sites are alike, and each fragment and top has the best place that was found, so on this face every site can act as the step's edge, and the terraces have no paths of their own. As the precursor lands, a ligand already lets go of much of its hold on the metal, so its binding includes that, and its first barriers aren't those of the whole molecule. Whether a search finds such a form is partly chance, and can make similar precursors' binding differ by over 2 eV. The precursor's carbon has no sink in the model's main runs, so any that stays shuts the face, and limits the growth by assumption. A lack of deposition by the precursor alone, or a window's upper end, is therefore no sign that it's stable. In the other limit, if its carbon can also become graphite with no barrier, which may be too easy, the precursor alone first goes on depositing at 225 °C in rev-vdW-DF2. Only bare C atoms and chains become graphite, so any other fragments can jam the face, and delay that by over 100 K. At 250 °C in RPBE the cycles don't settle, but swing, and their mean is given. Such swings need the model's uniform layer, and may not be real.", "rev-vdW-DF2": 200.0, "r²SCAN+rVV10": 200.0, "optB88-vdW": 175.0, "RPBE": 175.0}, {"member": "HCOOH", "note": "With shared crowding, 0 K. The precursor's own deposition leaves 0 K of rev-vdW-DF2's window if its carbon can also become graphite with no barrier. At 375 °C rev-vdW-DF2 favours solid C after Rh(CH2CHCH2)3, by 1.08 eV an atom. The model keeps such atoms on top, for another dose to remove, so a real film may be less pure, or that solid. In the model all sites are alike, and each fragment and top has the best place that was found, so on this face every site can act as the step's edge, and the terraces have no paths of their own. As the precursor lands, a ligand already lets go of much of its hold on the metal, so its binding includes that, and its first barriers aren't those of the whole molecule. Whether a search finds such a form is partly chance, and can make similar precursors' binding differ by over 2 eV. The precursor's carbon has no sink in the model's main runs, so any that stays shuts the face, and limits the growth by assumption. A lack of deposition by the precursor alone, or a window's upper end, is therefore no sign that it's stable. In the other limit, if its carbon can also become graphite with no barrier, which may be too easy, the precursor alone first goes on depositing at 225 °C in rev-vdW-DF2. Only bare C atoms and chains become graphite, so any other fragments can jam the face, and delay that by over 100 K.", "rev-vdW-DF2": 75.0, "r²SCAN+rVV10": 75.0, "optB88-vdW": 100.0}, {"member": "N2H4", "note": "With shared crowding, 50 K. The precursor's own deposition leaves 0 K of rev-vdW-DF2's window if its carbon can also become graphite with no barrier. At 375 °C rev-vdW-DF2 favours solid C after Rh(CH2CHCH2)3, by 1.08 eV an atom. The model keeps such atoms on top, for another dose to remove, so a real film may be less pure, or that solid. In the model all sites are alike, and each fragment and top has the best place that was found, so on this face every site can act as the step's edge, and the terraces have no paths of their own. As the precursor lands, a ligand already lets go of much of its hold on the metal, so its binding includes that, and its first barriers aren't those of the whole molecule. Whether a search finds such a form is partly chance, and can make similar precursors' binding differ by over 2 eV. The precursor's carbon has no sink in the model's main runs, so any that stays shuts the face, and limits the growth by assumption. A lack of deposition by the precursor alone, or a window's upper end, is therefore no sign that it's stable. In the other limit, if its carbon can also become graphite with no barrier, which may be too easy, the precursor alone first goes on depositing at 225 °C in rev-vdW-DF2. Only bare C atoms and chains become graphite, so any other fragments can jam the face, and delay that by over 100 K.", "rev-vdW-DF2": 100.0, "r²SCAN+rVV10": 125.0, "optB88-vdW": 125.0, "RPBE": 150.0}, {"member": "NH3", "note": "With shared crowding, 0 K. The precursor's own deposition leaves 0 K of rev-vdW-DF2's window if its carbon can also become graphite with no barrier. At 375 °C rev-vdW-DF2 favours solid C after Rh(CH2CHCH2)3, by 1.08 eV an atom. The model keeps such atoms on top, for another dose to remove, so a real film may be less pure, or that solid. In the model all sites are alike, and each fragment and top has the best place that was found, so on this face every site can act as the step's edge, and the terraces have no paths of their own. As the precursor lands, a ligand already lets go of much of its hold on the metal, so its binding includes that, and its first barriers aren't those of the whole molecule. Whether a search finds such a form is partly chance, and can make similar precursors' binding differ by over 2 eV. The precursor's carbon has no sink in the model's main runs, so any that stays shuts the face, and limits the growth by assumption. A lack of deposition by the precursor alone, or a window's upper end, is therefore no sign that it's stable. In the other limit, if its carbon can also become graphite with no barrier, which may be too easy, the precursor alone first goes on depositing at 225 °C in rev-vdW-DF2. Only bare C atoms and chains become graphite, so any other fragments can jam the face, and delay that by over 100 K.", "rev-vdW-DF2": 75.0, "optB88-vdW": 75.0, "RPBE": 100.0}, {"member": "O2", "note": "With shared crowding, 50 K. The precursor's own deposition leaves 0 K of rev-vdW-DF2's window if its carbon can also become graphite with no barrier. At 350 °C rev-vdW-DF2 favours solid C after Rh(CH2CHCH2)3, by 1.08 eV an atom; and RhO2 after O2, by 0.39 eV an atom. The model keeps such atoms on top, for another dose to remove, so a real film may be less pure, or that solid. In the model all sites are alike, and each fragment and top has the best place that was found, so on this face every site can act as the step's edge, and the terraces have no paths of their own. As the precursor lands, a ligand already lets go of much of its hold on the metal, so its binding includes that, and its first barriers aren't those of the whole molecule. Whether a search finds such a form is partly chance, and can make similar precursors' binding differ by over 2 eV. The precursor's carbon has no sink in the model's main runs, so any that stays shuts the face, and limits the growth by assumption. A lack of deposition by the precursor alone, or a window's upper end, is therefore no sign that it's stable. In the other limit, if its carbon can also become graphite with no barrier, which may be too easy, the precursor alone first goes on depositing at 225 °C in rev-vdW-DF2. Only bare C atoms and chains become graphite, so any other fragments can jam the face, and delay that by over 100 K. RhO2 leaves as fast as its vapour pressure in the model allows at 350 to 425 °C in RPBE. That rate is an upper bound, and the pressure can be several powers of ten off, so any etching, onset or end of growth there is unsure. In rev-vdW-DF2 at 50 to 75 and 325 to 650 °C the cycles leave over 1.5 units of adsorbed oxide on each nm². It's crowded by its footprint, a rough rule on which the growth can depend strongly. Near or below the simulated amounts of O*, DFT's layers rebuild the face or react, so their saturation is unsure, and a real face may go on reacting.", "rev-vdW-DF2": 150.0, "r²SCAN+rVV10": 175.0, "optB88-vdW": 125.0, "RPBE": 225.0}, {"member": "O2 and then H2", "note": "With shared crowding, 325 K. The precursor's own deposition leaves 200 K of rev-vdW-DF2's window if its carbon can also become graphite with no barrier. At 225 °C rev-vdW-DF2 favours solid C after Rh(CH2CHCH2)3, by 0.97 eV an atom; and RhO2 after O2, by 0.50 eV an atom. The model keeps such atoms on top, for another dose to remove, so a real film may be less pure, or that solid. In the model all sites are alike, and each fragment and top has the best place that was found, so on this face every site can act as the step's edge, and the terraces have no paths of their own. As the precursor lands, a ligand already lets go of much of its hold on the metal, so its binding includes that, and its first barriers aren't those of the whole molecule. Whether a search finds such a form is partly chance, and can make similar precursors' binding differ by over 2 eV. The precursor's carbon has no sink in the model's main runs, so any that stays shuts the face, and limits the growth by assumption. A lack of deposition by the precursor alone, or a window's upper end, is therefore no sign that it's stable. In the other limit, if its carbon can also become graphite with no barrier, which may be too easy, the precursor alone first goes on depositing at 225 °C in rev-vdW-DF2. Only bare C atoms and chains become graphite, so any other fragments can jam the face, and delay that by over 100 K. RhO2 leaves as fast as its vapour pressure in the model allows at 350 to 425 °C in RPBE. That rate is an upper bound, and the pressure can be several powers of ten off, so any etching, onset or end of growth there is unsure. At 175 to 200 °C in rev-vdW-DF2; 200 °C in r²SCAN+rVV10; 200 to 225 °C in optB88-vdW; 50 °C in RPBE the cycles don't settle, but swing, and their mean is given. Such swings need the model's uniform layer, and may not be real. Up to 400 °C the film is etched as RhO2 in only some functionals (400 °C in RPBE), so that may be their error. At 400 °C that gas's vapour pressure is about 1e-16 Pa in rev-vdW-DF2, 1e-21 Pa in r²SCAN+rVV10, 1e-17 Pa in optB88-vdW and 1e-4 Pa in RPBE. Near or below the simulated amounts of O*, DFT's layers rebuild the face or react, so their saturation is unsure, and a real face may go on reacting.", "rev-vdW-DF2": 375.0, "r²SCAN+rVV10": 375.0, "optB88-vdW": 375.0, "RPBE": 225.0}, {"member": "O3", "note": "With shared crowding, 50 K. The precursor's own deposition leaves 25 K of rev-vdW-DF2's window if its carbon can also become graphite with no barrier. At 325 °C rev-vdW-DF2 favours solid C after Rh(CH2CHCH2)3, by 1.10 eV an atom; and RhO2 after O3, by 0.96 eV an atom. The model keeps such atoms on top, for another dose to remove, so a real film may be less pure, or that solid. In the model all sites are alike, and each fragment and top has the best place that was found, so on this face every site can act as the step's edge, and the terraces have no paths of their own. As the precursor lands, a ligand already lets go of much of its hold on the metal, so its binding includes that, and its first barriers aren't those of the whole molecule. Whether a search finds such a form is partly chance, and can make similar precursors' binding differ by over 2 eV. The precursor's carbon has no sink in the model's main runs, so any that stays shuts the face, and limits the growth by assumption. A lack of deposition by the precursor alone, or a window's upper end, is therefore no sign that it's stable. In the other limit, if its carbon can also become graphite with no barrier, which may be too easy, the precursor alone first goes on depositing at 225 °C in rev-vdW-DF2. Only bare C atoms and chains become graphite, so any other fragments can jam the face, and delay that by over 100 K. RhO2 leaves as fast as its vapour pressure in the model allows at 375 to 650 °C in RPBE. That rate is an upper bound, and the pressure can be several powers of ten off, so any etching, onset or end of growth there is unsure. At 200 °C in rev-vdW-DF2; 175 °C in RPBE the cycles don't settle, but swing, and their mean is given. Such swings need the model's uniform layer, and may not be real. Up to 400 °C the film is etched as RhO2 in only some functionals (400 °C in RPBE), so that may be their error. At 400 °C that gas's vapour pressure is about 1e-16 Pa in rev-vdW-DF2, 1e-21 Pa in r²SCAN+rVV10, 1e-17 Pa in optB88-vdW and 1e-4 Pa in RPBE. In rev-vdW-DF2 at 50 to 125, 200 to 250 and 325 to 650 °C the cycles leave over 1.5 units of adsorbed oxide on each nm². It's crowded by its footprint, a rough rule on which the growth can depend strongly. Near or below the simulated amounts of O*, DFT's layers rebuild the face or react, so their saturation is unsure, and a real face may go on reacting.", "rev-vdW-DF2": 200.0, "r²SCAN+rVV10": 200.0, "optB88-vdW": 150.0, "RPBE": 175.0}, {"member": "O3 and then H2", "note": "With shared crowding, 175 K. The precursor's own deposition leaves 200 K of rev-vdW-DF2's window if its carbon can also become graphite with no barrier. At 225 °C rev-vdW-DF2 favours solid C after Rh(CH2CHCH2)3, by 0.99 eV an atom; and RhO2 after O3, by 1.13 eV an atom. The model keeps such atoms on top, for another dose to remove, so a real film may be less pure, or that solid. In the model all sites are alike, and each fragment and top has the best place that was found, so on this face every site can act as the step's edge, and the terraces have no paths of their own. As the precursor lands, a ligand already lets go of much of its hold on the metal, so its binding includes that, and its first barriers aren't those of the whole molecule. Whether a search finds such a form is partly chance, and can make similar precursors' binding differ by over 2 eV. The precursor's carbon has no sink in the model's main runs, so any that stays shuts the face, and limits the growth by assumption. A lack of deposition by the precursor alone, or a window's upper end, is therefore no sign that it's stable. In the other limit, if its carbon can also become graphite with no barrier, which may be too easy, the precursor alone first goes on depositing at 225 °C in rev-vdW-DF2. Only bare C atoms and chains become graphite, so any other fragments can jam the face, and delay that by over 100 K. RhO2 leaves as fast as its vapour pressure in the model allows at 375 to 650 °C in RPBE. That rate is an upper bound, and the pressure can be several powers of ten off, so any etching, onset or end of growth there is unsure. At 175 to 200 °C in rev-vdW-DF2; 200 °C in r²SCAN+rVV10; 200 to 225 °C in optB88-vdW; 150 to 175 °C in RPBE the cycles don't settle, but swing, and their mean is given. Such swings need the model's uniform layer, and may not be real. Up to 400 °C the film is etched as RhO2 in only some functionals (400 °C in RPBE), so that may be their error. At 400 °C that gas's vapour pressure is about 1e-16 Pa in rev-vdW-DF2, 1e-21 Pa in r²SCAN+rVV10, 1e-17 Pa in optB88-vdW and 1e-4 Pa in RPBE.", "rev-vdW-DF2": 375.0, "r²SCAN+rVV10": 375.0, "optB88-vdW": 375.0, "RPBE": 250.0}]}]}